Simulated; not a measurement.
{"material": "Pnma Sn₂S₃(001) on Pnma MgB₄(100)", "family": "junctions of semiconductors and insulators", "design": {"substrate": "MgB4", "film": "Sn2S3", "fit": 1}, "method": "One abrupt interface between two stoichiometric slabs in vacuum, at 0 K, with the film strained to the substrate. Indices are on the axes of each space group's standard setting. Each crystal was relaxed beforehand in r²SCAN+rVV10 in VASP. The learned potential PET-MAD ranked its faces and endings, and with D3 chose the arrangement, and but for magnetic metals and some other magnets set the film's thinning and inner displacements and each slab's far face, which DFT holds as they are. r²SCAN+rVV10 in our DFT code (PAW, 480 eV, dipole correction) relaxed up to 6 Å on each side of the interface, and the same atoms of each slab alone, for up to three pairs of endings. The values are those of the pair with the highest work of separation less the cost of its two cuts, which is the potential's less what the bare slabs gain in DFT. Band edges are those of the unstrained bulk crystals in HSE06, plus any spin–orbit shift, lined up by the atoms' potentials in each slab's middle, and followed to the interface along any field there. The spin–orbit shifts of Sn₂S₃ are from r²SCAN in VASP. A bare slab's levels follow its field only until a band edge reaches the Fermi level, but the dipole follows it all the way, as the joined cell's levels do.", "check_against_measurements": {"summary": "The valence offsets were compared with published measurements on 103 pairs, whatever face was measured, and the conduction offsets on 40, many of them derived from measured gaps. They were 0.91 and 0.93 eV off (root mean square). Half of the valence offsets were within 0.38 eV, but 19 missed by over 1 eV, and the worst by 3.9 eV. Sorted afterwards, those with a face that is said to be made neutral by a partly filled plane, or with a warning of a field, did no better than predicting no change, and those with a gap of over 6 eV were about 1.2 eV off. The work and the dipole are unchecked. About a fifth of the library was added after this comparison: most of its magnets, ordered alloys and semimetals, every crystal of over 24 atoms, and those with Pr, Nd or a noble gas.", "properties": {"valence offset": {"bar": "missed, with a mean error in a change of 0.92 eV, against a bar of 0.35 and 1.76 for predicting no change", "least_change_taken_as_resolved": "0.95 eV"}, "conduction offset": {"bar": "missed, with a mean error in a change of 0.70 eV, against a bar of 0.35 and 1.42 for predicting no change", "least_change_taken_as_resolved": "0.95 eV"}}}, "warnings": ["Nothing tests how far the two crystals would react in time, or whether this interface could be grown. Other faces, endings or oxygen contents can give very different values."], "caution": "Some of these results are doubtful; see the notes after them.", "substrate": {"formula": "MgB4", "space_group": "Pnma", "lattice_lengths_A": [5.467, 4.377, 7.393], "face": "(100)", "cells_in_the_ending": 1, "outer_planes_before_relaxing": "MgB, B₂ at 0.5 Å, B at 1.0 Å, B at 1.3 Å", "on_the_relaxed_bare_face": "each element's outermost atom lies at a depth of 0.0 Å for B and 0.1 Å for Mg", "hse06_gap_eV": 0.66, "r2scan_rvv10_gap_without_spin_orbit_coupling_eV": 0.44, "spin_orbit_coupling_included": false, "bare_ionisation_energy_eV": null, "bare_electron_affinity_eV": null}, "film": {"formula": "Sn2S3", "space_group": "Pnma", "lattice_lengths_A": [8.954, 3.755, 14.103], "face": "(001)", "cells_in_the_ending": 1, "outer_planes_before_relaxing": "S, Sn at 0.6 Å, S at 1.5 Å, Sn at 2.3 Å", "on_the_relaxed_bare_face": "each element's outermost atom lies at a depth of 0.0 Å for S and 0.7 Å for Sn", "note": "The lattice lengths are the unstrained crystal's, and the bare levels the strained film's.", "hse06_gap_eV": 1.21, "r2scan_rvv10_gap_without_spin_orbit_coupling_eV": 0.81, "spin_orbit_coupling_included": true, "bare_ionisation_energy_eV": 5.56, "bare_electron_affinity_eV": 4.34}, "fit": "2 cells of Sn₂S₃(001) on 2 of MgB₄(100), with [010] along [001], in 64.7 Å² and 240 atoms; the film is strained by −1.6% and −2.2% in the plane and +2.2% along its normal", "values": {"valence_offset_eV": -1.5, "conduction_offset_eV": -0.95, "work_of_separation_J_per_m2": 0.46, "shortest_distance_across_A": 1.96, "interface_dipole_eV": 0.98, "alignment": "a broken gap (type III), with the lower conduction edge in Sn₂S₃ and the higher valence edge in MgB₄"}, "standard_errors": {"valence_offset_eV": 0.2, "conduction_offset_eV": 0.2, "interface_dipole_eV": 0.2}, "definitions": {"valence_offset_eV": "The film's valence edge less the substrate's.", "conduction_offset_eV": "The film's conduction edge less the substrate's.", "work_of_separation_J_per_m2": "The energy to part the interface into two relaxed slabs, with the film still strained.", "shortest_distance_across_A": "The shortest distance between an atom of the substrate and one of the film.", "interface_dipole_eV": "How far joining raises the film's levels against the substrate's, from where a common vacuum level puts them.", "standard_errors": "Rough allowances for tied endings, a field in a slab, charge in r²SCAN's bands or a semimetal's gap on the k-mesh. They aren't statistical, and leave out the method's own error."}, "search": ["the learned potential PET-MAD, with D3's dispersion, relaxed 32 placings, and has a work of separation of 0.64 J/m² for this one", "MgB₄ ends, before relaxing and in one cell of its face, in MgB, B₂ at 0.5 Å, B at 1.0 Å, B at 1.3 Å", "Sn₂S₃ ends, before relaxing and in one cell of its face, in S, Sn at 0.6 Å, S at 1.5 Å, Sn at 2.3 Å"], "other_endings": [], "bonding": "shortest distance across 1.96 Å (S–B, the film's atom first); contacts within 1.17 times their covalent radii and 0.7 Å of both atoms' shortest: S–B 1.5 per nm² at 1.96 Å, S–Mg 1.5 per nm² at 2.43 Å, Sn–B 1.5 per nm² at 2.55 Å", "structure": {"cell_A": [[0.0, 7.393, 0.0], [-8.754, 0.0, 0.0], [0.0, 0.0, 64.0]], "symbols": "Mg B B B B B B B B Mg Mg B B B B B B B B Mg Mg B B B B B B B B Mg Mg B B B B B B B B Mg Mg B B B B B B B B Mg Mg B B B B B B B B Mg Mg B B B B B B B B Mg Mg B B B B B B B B Mg Mg B B B B B B B B Mg Mg B B B B B B B B Mg Mg B B B B B B B B Mg Mg B B B B B B B B Mg Mg B B B B B B B B Mg Mg B B B B B B B B Mg Mg B B B B B B B B Mg Mg B B B B B B B B Mg S Sn S Sn S S Sn S Sn S S Sn S Sn S S Sn S Sn S S Sn S Sn S S Sn S Sn S S Sn S Sn S S Sn S Sn S S Sn S Sn S S Sn S Sn S S Sn S Sn S S Sn S Sn S S Sn S Sn S S Sn S Sn S S Sn S Sn S S Sn S Sn S", "substrate_atoms": 160, "positions_from_the_learned_potential_A": [[-3.28, 6.39, 6.95], [-3.29, 2.84, 6.95], [-4.1, 4.25, 6.99], [-2.47, 4.25, 6.98], [-3.28, 1.24, 7.44], [-1.1, 5.04, 7.42], [-0.26, 0.55, 8.21], [-1.93, 0.55, 8.2], [-1.1, 6.38, 8.49], [-1.1, 2.72, 8.17], [-3.28, 4.65, 9.25], [-3.28, 1.08, 9.27], [-4.12, 6.91, 9.58], [-2.44, 6.91, 9.58], [-3.28, 2.53, 10.14], [-1.1, 6.22, 10.35], [-0.26, 3.22, 10.86], [-1.93, 3.23, 10.86], [-1.09, 4.79, 11.32], [-1.09, 1.03, 11.36], [-3.28, 6.37, 11.85], [-3.28, 2.6, 11.89], [-4.12, 4.16, 12.34], [-2.44, 4.16, 12.34], [-3.28, 1.13, 12.81], [-1.09, 4.82, 13.13], [-0.25, 0.46, 13.61], [-1.93, 0.46, 13.61], [-1.09, 6.3, 14.05], [-1.09, 2.67, 14.1], [-3.28, 4.72, 14.58], [-3.28, 1.09, 14.63], [-4.12, 6.93, 15.07], [-2.44, 6.93, 15.07], [-3.28, 2.57, 15.55], [-1.09, 6.27, 15.87], [-0.25, 3.23, 16.34], [-1.93, 3.23, 16.34], [-1.09, 4.79, 16.79], [-1.09, 1.03, 16.83], [-3.28, 6.37, 17.32], [-3.28, 2.6, 17.36], [-4.12, 4.16, 17.8], [-2.44, 4.16, 17.8], [-3.28, 1.13, 18.28], [-1.09, 4.82, 18.6], [-0.25, 0.46, 19.08], [-1.93, 0.46, 19.08], [-1.09, 6.3, 19.52], [-1.09, 2.67, 19.56], [-3.28, 4.72, 20.05], [-3.28, 1.09, 20.09], [-4.12, 6.93, 20.54], [-2.44, 6.93, 20.54], [-3.28, 2.57, 21.01], [-1.09, 6.27, 21.33], [-0.25, 3.23, 21.81], [-1.93, 3.23, 21.81], [-1.09, 4.79, 22.26], [-1.09, 1.03, 22.3], [-3.28, 6.37, 22.97], [-3.28, 2.64, 22.88], [-4.12, 4.2, 23.27], [-2.45, 4.21, 23.25], [-3.28, 1.18, 23.86], [-1.09, 4.87, 24.01], [-0.25, 0.49, 24.6], [-1.94, 0.46, 24.61], [-1.08, 6.29, 24.93], [-1.5, 2.77, 24.89], [-3.26, 5.08, 27.49], [-3.27, 1.04, 25.74], [-4.1, 6.82, 26.0], [-2.44, 6.79, 25.99], [-3.26, 2.48, 26.83], [-1.07, 6.14, 26.75], [-0.3, 3.19, 26.9], [-1.84, 3.23, 27.17], [-0.92, 4.64, 27.57], [-1.09, 1.03, 27.31], [-7.66, 6.39, 6.95], [-7.66, 2.84, 6.95], [-8.48, 4.25, 6.99], [-6.85, 4.25, 6.98], [-7.66, 1.24, 7.44], [-5.48, 5.04, 7.42], [-4.64, 0.55, 8.21], [-6.3, 0.55, 8.2], [-5.47, 6.38, 8.49], [-5.47, 2.72, 8.17], [-7.66, 4.65, 9.25], [-7.66, 1.08, 9.27], [-8.5, 6.91, 9.58], [-6.82, 6.91, 9.58], [-7.66, 2.53, 10.14], [-5.47, 6.22, 10.35], [-4.64, 3.22, 10.86], [-6.31, 3.23, 10.86], [-5.47, 4.79, 11.32], [-5.47, 1.03, 11.36], [-7.66, 6.37, 11.85], [-7.66, 2.6, 11.89], [-8.5, 4.16, 12.34], [-6.82, 4.16, 12.34], [-7.66, 1.13, 12.81], [-5.47, 4.82, 13.13], [-4.63, 0.46, 13.61], [-6.31, 0.46, 13.61], [-5.47, 6.3, 14.05], [-5.47, 2.67, 14.1], [-7.66, 4.72, 14.58], [-7.66, 1.09, 14.63], [-8.5, 6.93, 15.07], [-6.82, 6.93, 15.07], [-7.66, 2.57, 15.55], [-5.47, 6.27, 15.87], [-4.63, 3.23, 16.34], [-6.31, 3.23, 16.34], [-5.47, 4.79, 16.79], [-5.47, 1.03, 16.83], [-7.66, 6.37, 17.32], [-7.66, 2.6, 17.36], [-8.5, 4.16, 17.8], [-6.82, 4.16, 17.8], [-7.66, 1.13, 18.28], [-5.47, 4.82, 18.6], [-4.63, 0.46, 19.08], [-6.31, 0.46, 19.08], [-5.47, 6.3, 19.52], [-5.47, 2.67, 19.56], [-7.66, 4.72, 20.05], [-7.66, 1.09, 20.09], [-8.5, 6.93, 20.54], [-6.82, 6.93, 20.54], [-7.66, 2.57, 21.01], [-5.47, 6.27, 21.33], [-4.63, 3.23, 21.81], [-6.31, 3.23, 21.81], [-5.47, 4.79, 22.26], [-5.47, 1.03, 22.3], [-7.66, 6.37, 22.88], [-7.66, 2.61, 22.85], [-8.5, 4.15, 23.29], [-6.82, 4.15, 23.29], [-7.66, 1.18, 23.83], [-5.47, 4.88, 24.02], [-4.63, 0.49, 24.65], [-6.3, 0.51, 24.62], [-5.48, 6.31, 24.94], [-5.15, 2.81, 25.0], [-7.64, 4.68, 25.77], [-7.66, 1.01, 25.67], [-8.5, 6.87, 26.0], [-6.83, 6.88, 26.01], [-7.66, 2.43, 26.61], [-5.48, 6.17, 26.78], [-4.68, 3.19, 27.3], [-6.3, 3.16, 27.19], [-5.53, 4.58, 27.3], [-5.45, 1.01, 27.36], [-4.69, 0.92, 57.05], [-2.99, 6.46, 56.32], [-7.53, 6.46, 55.52], [-5.88, 0.92, 54.83], [-1.46, 0.92, 53.94], [-4.28, 6.46, 54.03], [-8.63, 6.46, 53.19], [-6.99, 0.92, 52.47], [-2.73, 0.9, 51.56], [-1.0, 6.47, 50.92], [-5.37, 6.46, 49.81], [-7.11, 0.9, 49.17], [-2.64, 0.92, 48.28], [-4.28, 6.45, 47.54], [-8.62, 6.46, 46.77], [-5.84, 0.91, 46.74], [-1.43, 0.92, 45.98], [-3.07, 6.46, 45.24], [-7.35, 6.47, 44.35], [-0.33, 0.91, 43.71], [-4.7, 0.91, 42.6], [-2.97, 6.47, 41.97], [-7.44, 6.45, 41.08], [-5.81, 0.92, 40.33], [-1.45, 0.91, 39.57], [-4.25, 6.46, 39.54], [-8.64, 6.45, 38.77], [-7.01, 0.92, 38.02], [-2.73, 0.9, 37.14], [-1.0, 6.47, 36.5], [-5.37, 6.46, 35.39], [-7.11, 0.9, 34.75], [-2.58, 0.9, 33.86], [-4.24, 6.46, 33.14], [-8.6, 6.44, 32.34], [-5.81, 0.91, 32.32], [-1.45, 0.93, 31.59], [-3.06, 6.46, 30.7], [-7.07, 6.49, 30.2], [-0.04, 0.91, 29.48], [-4.69, 4.61, 57.05], [-2.99, 2.77, 56.32], [-7.53, 2.76, 55.52], [-5.88, 4.61, 54.83], [-1.46, 4.61, 53.94], [-4.28, 2.76, 54.03], [-8.63, 2.76, 53.19], [-6.99, 4.61, 52.47], [-2.73, 4.6, 51.56], [-1.0, 2.77, 50.92], [-5.37, 2.77, 49.81], [-7.11, 4.6, 49.17], [-2.64, 4.62, 48.28], [-4.28, 2.76, 47.54], [-8.62, 2.77, 46.77], [-5.84, 4.61, 46.74], [-1.43, 4.61, 45.98], [-3.07, 2.76, 45.24], [-7.35, 2.77, 44.35], [-0.33, 4.6, 43.71], [-4.7, 4.61, 42.6], [-2.97, 2.77, 41.97], [-7.44, 2.76, 41.08], [-5.81, 4.61, 40.33], [-1.45, 4.61, 39.57], [-4.25, 2.77, 39.54], [-8.64, 2.76, 38.77], [-7.01, 4.61, 38.02], [-2.73, 4.6, 37.14], [-1.0, 2.77, 36.5], [-5.37, 2.77, 35.39], [-7.11, 4.6, 34.75], [-2.58, 4.63, 33.85], [-4.22, 2.77, 33.14], [-8.61, 2.8, 32.33], [-5.8, 4.61, 32.31], [-1.49, 4.6, 31.55], [-3.09, 2.74, 30.76], [-7.11, 2.83, 30.04], [-0.11, 4.69, 29.35]], "relaxed_positions_A": [[-3.28, 6.39, 6.95], [-3.29, 2.84, 6.95], [-4.1, 4.25, 6.99], [-2.47, 4.25, 6.98], [-3.28, 1.24, 7.44], [-1.1, 5.04, 7.42], [-0.26, 0.55, 8.21], [-1.93, 0.55, 8.2], [-1.1, 6.38, 8.49], [-1.1, 2.72, 8.17], [-3.28, 4.65, 9.25], [-3.28, 1.08, 9.27], [-4.12, 6.91, 9.58], [-2.44, 6.91, 9.58], [-3.28, 2.53, 10.14], [-1.1, 6.22, 10.35], [-0.26, 3.22, 10.86], [-1.93, 3.23, 10.86], [-1.09, 4.79, 11.32], [-1.09, 1.03, 11.36], [-3.28, 6.37, 11.85], [-3.28, 2.6, 11.89], [-4.12, 4.16, 12.34], [-2.44, 4.16, 12.34], [-3.28, 1.13, 12.81], [-1.09, 4.82, 13.13], [-0.25, 0.46, 13.61], [-1.93, 0.46, 13.61], [-1.09, 6.3, 14.05], [-1.09, 2.67, 14.1], [-3.28, 4.72, 14.58], [-3.28, 1.09, 14.63], [-4.12, 6.93, 15.07], [-2.44, 6.93, 15.07], [-3.28, 2.57, 15.55], [-1.09, 6.27, 15.87], [-0.25, 3.23, 16.34], [-1.93, 3.23, 16.34], [-1.09, 4.79, 16.79], [-1.09, 1.03, 16.83], [-3.28, 6.37, 17.32], [-3.28, 2.6, 17.36], [-4.12, 4.16, 17.8], [-2.44, 4.16, 17.8], [-3.28, 1.13, 18.28], [-1.09, 4.82, 18.6], [-0.25, 0.46, 19.08], [-1.93, 0.46, 19.08], [-1.09, 6.3, 19.52], [-1.09, 2.67, 19.56], [-3.28, 4.72, 20.05], [-3.28, 1.09, 20.09], [-4.12, 6.93, 20.54], [-2.44, 6.93, 20.54], [-3.28, 2.57, 21.01], [-1.09, 6.27, 21.33], [-0.25, 3.23, 21.81], [-1.93, 3.23, 21.81], [-1.09, 4.79, 22.26], [-1.09, 1.03, 22.3], [-3.29, 6.35, 23.05], [-3.28, 2.64, 22.86], [-4.12, 4.2, 23.25], [-2.45, 4.2, 23.24], [-3.28, 1.18, 23.82], [-1.09, 4.86, 24.02], [-0.25, 0.5, 24.58], [-1.93, 0.47, 24.58], [-1.08, 6.3, 24.91], [-1.48, 2.77, 24.89], [-3.26, 5.06, 27.29], [-3.27, 1.05, 25.67], [-4.1, 6.82, 25.94], [-2.44, 6.8, 25.93], [-3.27, 2.47, 26.76], [-1.07, 6.16, 26.73], [-0.3, 3.14, 26.96], [-1.86, 3.2, 27.22], [-0.98, 4.64, 27.56], [-1.14, 1.0, 27.34], [-7.66, 6.39, 6.95], [-7.66, 2.84, 6.95], [-8.48, 4.25, 6.99], [-6.85, 4.25, 6.98], [-7.66, 1.24, 7.44], [-5.48, 5.04, 7.42], [-4.64, 0.55, 8.21], [-6.3, 0.55, 8.2], [-5.47, 6.38, 8.49], [-5.47, 2.72, 8.17], [-7.66, 4.65, 9.25], [-7.66, 1.08, 9.27], [-8.5, 6.91, 9.58], [-6.82, 6.91, 9.58], [-7.66, 2.53, 10.14], [-5.47, 6.22, 10.35], [-4.64, 3.22, 10.86], [-6.31, 3.23, 10.86], [-5.47, 4.79, 11.32], [-5.47, 1.03, 11.36], [-7.66, 6.37, 11.85], [-7.66, 2.6, 11.89], [-8.5, 4.16, 12.34], [-6.82, 4.16, 12.34], [-7.66, 1.13, 12.81], [-5.47, 4.82, 13.13], [-4.63, 0.46, 13.61], [-6.31, 0.46, 13.61], [-5.47, 6.3, 14.05], [-5.47, 2.67, 14.1], [-7.66, 4.72, 14.58], [-7.66, 1.09, 14.63], [-8.5, 6.93, 15.07], [-6.82, 6.93, 15.07], [-7.66, 2.57, 15.55], [-5.47, 6.27, 15.87], [-4.63, 3.23, 16.34], [-6.31, 3.23, 16.34], [-5.47, 4.79, 16.79], [-5.47, 1.03, 16.83], [-7.66, 6.37, 17.32], [-7.66, 2.6, 17.36], [-8.5, 4.16, 17.8], [-6.82, 4.16, 17.8], [-7.66, 1.13, 18.28], [-5.47, 4.82, 18.6], [-4.63, 0.46, 19.08], [-6.31, 0.46, 19.08], [-5.47, 6.3, 19.52], [-5.47, 2.67, 19.56], [-7.66, 4.72, 20.05], [-7.66, 1.09, 20.09], [-8.5, 6.93, 20.54], [-6.82, 6.93, 20.54], [-7.66, 2.57, 21.01], [-5.47, 6.27, 21.33], [-4.63, 3.23, 21.81], [-6.31, 3.23, 21.81], [-5.47, 4.79, 22.26], [-5.47, 1.03, 22.3], [-7.67, 6.36, 22.94], [-7.66, 2.62, 22.84], [-8.5, 4.17, 23.26], [-6.82, 4.17, 23.27], [-7.65, 1.19, 23.8], [-5.47, 4.86, 24.02], [-4.62, 0.5, 24.61], [-6.3, 0.51, 24.6], [-5.48, 6.31, 24.93], [-5.19, 2.82, 25.0], [-7.62, 4.72, 25.99], [-7.65, 1.05, 25.64], [-8.5, 6.89, 25.97], [-6.82, 6.89, 25.98], [-7.65, 2.4, 26.68], [-5.49, 6.16, 26.76], [-4.64, 3.19, 27.31], [-6.3, 3.15, 27.31], [-5.5, 4.58, 27.37], [-5.42, 0.99, 27.32], [-4.65, 0.94, 57.13], [-2.95, 6.48, 56.41], [-7.49, 6.48, 55.61], [-5.84, 0.93, 54.91], [-1.42, 0.93, 54.03], [-4.24, 6.48, 54.11], [-8.59, 6.48, 53.28], [-6.94, 0.94, 52.55], [-2.69, 0.92, 51.65], [-0.96, 6.48, 51.01], [-5.33, 6.48, 49.9], [-7.07, 0.92, 49.26], [-2.6, 0.94, 48.37], [-4.23, 6.47, 47.62], [-8.58, 6.48, 46.86], [-5.8, 0.93, 46.83], [-1.39, 0.94, 46.07], [-3.03, 6.47, 45.32], [-7.31, 6.48, 44.44], [-0.28, 0.92, 43.79], [-4.66, 0.93, 42.69], [-2.92, 6.48, 42.05], [-7.4, 6.47, 41.17], [-5.77, 0.94, 40.41], [-1.41, 0.93, 39.65], [-4.2, 6.48, 39.63], [-8.6, 6.47, 38.86], [-6.97, 0.94, 38.11], [-2.69, 0.92, 37.23], [-0.96, 6.48, 36.59], [-5.33, 6.48, 35.48], [-7.07, 0.92, 34.84], [-2.59, 0.92, 34.0], [-4.22, 6.48, 33.21], [-8.54, 6.45, 32.45], [-5.78, 0.94, 32.43], [-1.37, 0.97, 31.74], [-3.01, 6.5, 30.88], [-7.11, 6.51, 30.22], [-0.12, 0.92, 29.55], [-4.65, 4.63, 57.13], [-2.95, 2.78, 56.41], [-7.49, 2.78, 55.61], [-5.84, 4.63, 54.91], [-1.42, 4.63, 54.03], [-4.24, 2.78, 54.11], [-8.59, 2.78, 53.28], [-6.94, 4.63, 52.55], [-2.69, 4.62, 51.65], [-0.96, 2.79, 51.01], [-5.33, 2.78, 49.9], [-7.07, 4.62, 49.26], [-2.6, 4.63, 48.37], [-4.23, 2.78, 47.62], [-8.58, 2.78, 46.86], [-5.8, 4.63, 46.83], [-1.39, 4.63, 46.07], [-3.03, 2.78, 45.32], [-7.31, 2.79, 44.44], [-0.28, 4.62, 43.79], [-4.66, 4.62, 42.69], [-2.92, 2.79, 42.05], [-7.4, 2.78, 41.17], [-5.77, 4.63, 40.41], [-1.41, 4.63, 39.65], [-4.2, 2.78, 39.63], [-8.6, 2.78, 38.86], [-6.97, 4.63, 38.11], [-2.69, 4.62, 37.23], [-0.96, 2.79, 36.59], [-5.33, 2.78, 35.48], [-7.07, 4.62, 34.84], [-2.58, 4.65, 33.97], [-4.2, 2.78, 33.22], [-8.6, 2.81, 32.5], [-5.78, 4.63, 32.42], [-1.41, 4.6, 31.67], [-3.05, 2.76, 30.9], [-7.1, 2.88, 29.71], [-0.16, 4.71, 29.34]], "largest_force_eV_per_A": 0.089}, "notes_on_the_results": {"warnings": ["The slab of MgB₄ carries a field, by which its levels are put 0.14 eV higher at the interface than in its middle. The values are less sure for that.", "Alone, the slab of MgB₄ has states deep in its gap, as a face that isn't fully reconstructed does. Its bare levels, the dipole and the work may therefore be far from a real surface's, and so may the line-up where the crystals hardly bond.", "In r²SCAN's narrower gaps the two crystals' bands overlap, so charge that passes between them may make the offsets too small.", "The joined cell has rearranged, moving an atom of Mg in MgB₄ by 1.8 Å, and another search could end elsewhere.", "Alone, the slab of MgB₄ has rearranged, moving an atom of Mg by 1.6 Å, much as in the joined cell. Its bare levels are that slab's, and the work is measured against it."], "why_null": "Values of bare_ionisation_energy_eV and bare_electron_affinity_eV that aren't known to be sound are left out."}, "run_times": ["structure search with the learned potential PET-MAD and D3 (240 atoms): 799 s on 16 vCPUs (AMD EPYC).", "r²SCAN+rVV10 potentials and edges of a bulk crystal in our DFT code, 2 runs (20 atoms): 4 to 20 s each on 16 vCPUs (AMD EPYC).", "HSE06 band edges of a bulk crystal in our DFT code (20 atoms): 6 s on 16 vCPUs (AMD EPYC).", "HSE06 band edges of a bulk crystal in our DFT code (20 atoms): 7 s on 60 vCPUs (AMD EPYC).", "r²SCAN+rVV10 relaxation of a slab in our DFT code, 3 runs (80 to 240 atoms): 56 to 877 s each on 16 vCPUs (AMD EPYC, Intel Xeon).", "r²SCAN+rVV10 single point of a slab in our DFT code, 3 runs (80 to 240 atoms): 88 to 548 s each on 16 vCPUs (AMD EPYC, Intel Xeon).", "HSE06 band edges of MgB₄, at listed points and over the zone, in our DFT code (20 atoms): 13 s on 16 vCPUs (AMD EPYC).", "HSE06 band edges of Sn₂S₃, at listed points and over the zone, in our DFT code (20 atoms): 19 s on 16 vCPUs (AMD EPYC)."]}